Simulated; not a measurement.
{"property": "ideal tensile strength", "host": "Rh", "host_structure": "fcc", "load": "tension along [1 1 1]", "hydrostatic_pressure_GPa": 4, "series": ["The ideal strength of fcc Rh in tension along [1 1 1], by pressure"], "definition": "The crystal is stretched along [1 1 1], which is z, with its atoms and the other five stresses relaxed. The x axis is along [1 -1 0]. The pressure, which is negative in tension, is applied first and kept. Strains are from that state, and stresses are beyond it. The ideal strength is the first peak of the true stress against the engineering strain, along a path that keeps the cell's periodicity and the symmetry that the load leaves. It is an upper bound for a crystal with no defects, and real ones usually fail far below it.", "method": "r²SCAN, PBEsol and RPBE each relaxed the crystal and followed its own path, in VASP 6.6.1 (a patched build), in a cell of 1 atom with 19,683 k-points and Methfessel–Paxton smearing of 0.16 eV. All values are from plane waves to 600 eV and the PAW dataset Rh_sv_GW. Stresses were corrected for the basis's Pulay stress. An optimiser of ours relaxed whatever the load's symmetry leaves free, until what was left should change the stress by about 1% or 0.02 GPa, though a point, even the peak, can be some 6% high where the crystal is about to give way. The highest point was then nudged, within that symmetry, and relaxed again more tightly. A fall of under 2% or 0.12 GPa isn't counted as a peak. The peak is the highest calculated point, so its strain can be off by half a step, and its stress can be about 2% low. The runs had no spin. r²SCAN's path was tested near its highest stress, and further back if it was unstable there. The test took the phonons by finite displacements (Phonopy), at the 32 wavevectors of a supercell of 32 atoms with 250 k-points, and long waves in every direction from the elastic constants under that stress. It misses instabilities at other wavevectors, and any that has healed by that strain. Wavevectors are in the conventional cell's reciprocal vectors. There is no spin–orbit coupling, zero-point motion or temperature.", "known_errors": "Values of this sort haven't been checked against measurements. In a sample of cases, a finer k-mesh with less smearing moved most peaks by under 1%, but several metals' by up to 7%. Where a curve pauses, the mesh can also decide whether that pause counts as the first peak, and so change the value severalfold. Single points in a second code, our DFT code, on the same structures gave most peak stresses within 2%, and all over 1 GPa within 6%. A metal's first slope is less certain than its peak. ", "doubts": ["Some of these results are doubtful; see the notes after them."], "peak_stress_GPa": {"r2SCAN": 43.2, "PBEsol": 46.5, "RPBE": 38.0}, "agreement": "The methods span 8.5 GPa, or 20% of their mean size.", "strain_at_the_peak_percent": {"r2SCAN": 22.5, "PBEsol": 22.5, "RPBE": 22.5}, "how_the_path_ends": {"r2SCAN, PBEsol and RPBE": "The stress passes through a smooth peak."}, "earlier_instability": "In r²SCAN the path becomes unstable at about 9.2% strain and 32.6 GPa, which is 75% of its highest stress, by a soft phonon at q = (0, 0.5, -0.5). Beyond that the crystal would leave this path. It may fail there, or turn into a less symmetric form that carries more, which wasn't followed.", "unstrained_crystal": {"space_group": "Fm-3m (225)", "conventional_cell_to_which_the_indices_refer": {"r2SCAN": {"a_ang": 3.783}, "PBEsol": {"a_ang": 3.764}, "RPBE": {"a_ang": 3.833}}, "structure_r2SCAN": {"cell_ang": [[-1.337, -0.772, 2.184], [1.337, -0.772, 2.184], [0.0, 1.544, 2.184]], "atoms_ang": ["Rh 0.000 0.000 0.000"]}}, "path_r2SCAN": {"columns": ["strain_percent", "stress_GPa", "enthalpy_meV_per_atom", "volume_change_percent", "strain_along_x_percent", "strain_along_y_percent", "the_Rh–Rh_bond_that_stretches_most_ang"], "rows": ["0.0 | 0.01 | 0.0 | 0.0 | 0.0 | 0.0 | 2.675", "1.0 | 4.94 | 2.1 | 0.6 | -0.2 | -0.2 | 2.691", "2.5 | 11.7 | 12.6 | 1.5 | -0.5 | -0.5 | 2.715", "5.0 | 21.3 | 47.3 | 3.1 | -0.9 | -0.9 | 2.757", "7.5 | 28.7 | 99.2 | 4.7 | -1.3 | -1.3 | 2.799", "10.0 | 34.4 | 164.3 | 6.4 | -1.7 | -1.7 | 2.842", "12.5 | 38.3 | 238.6 | 8.1 | -2.0 | -2.0 | 2.886", "15.0 | 40.8 | 318.8 | 9.7 | -2.3 | -2.3 | 2.93", "17.5 | 42.4 | 402.6 | 11.5 | -2.6 | -2.6 | 2.975", "20.0 | 43.1 | 488.4 | 13.2 | -2.9 | -2.9 | 3.02", "22.5 | 43.2 | 574.6 | 15.0 | -3.1 | -3.1 | 3.065", "25.0 | 42.6 | 659.7 | 16.8 | -3.3 | -3.3 | 3.111", "27.5 | 41.5 | 742.7 | 18.5 | -3.6 | -3.6 | 3.158"]}, "tests_of_stability_r2SCAN": {"columns": ["strain_percent", "lowest_phonon", "stiffness_of_the_softest_long_wave_GPa"], "rows": ["5.0 | 2.84 THz at q = (0, 0.5, -0.5) | 97.3", "7.5 | 1.68 THz at q = (0, 0.5, -0.5) | 75.1", "10.0 | 1.13i THz at q = (0, 0.5, -0.5) | 50.4", "17.5 | 3.35i THz at q = (1, 0.5, 0) | 2.0"]}, "path_PBEsol_strain_percent_and_stress_GPa": "0.0 0.0; 1.0 5.29; 2.5 12.5; 5.0 22.7; 7.5 30.8; 10.0 36.8; 12.5 41.0; 15.0 43.8; 17.5 45.5; 20.0 46.4; 22.5 46.5; 25.0 45.9; 27.5 44.8", "path_RPBE_strain_percent_and_stress_GPa": "0.0 0.01; 1.0 4.38; 2.5 10.4; 5.0 18.8; 7.5 25.4; 10.0 30.3; 12.5 33.7; 15.0 35.9; 17.5 37.3; 20.0 38.0; 22.5 38.0; 25.0 37.4; 27.5 36.4", "at_the_highest_stress_r2SCAN": {"space_group": "R-3m (166)", "stresses_xx_yy_zz_yz_xz_xy_GPa_tension_positive": [0.01, 0.01, 43.2, 0.0, 0.0, 0.0], "bonds_in_the_cell_with_their_lengths_unstrained_and_here_ang": ["3 Rh–Rh: 2.67 to 3.07", "3 Rh–Rh: 2.67 to 2.59"], "structure": {"cell_ang": [[-1.296, -0.748, 2.675], [1.296, -0.748, 2.675], [0.0, 1.496, 2.675]], "atoms_ang": ["Rh 0.000 0.000 0.000"]}}, "notes_on_the_results": {"doubts": ["At the highest stress, r²SCAN has a state with moments of up to 0.76 μB that is 17.6 meV an atom lower. On the same structure its stress is about 38.7 GPa, against 43.2 without spin."]}, "run_times": ["r²SCAN relaxation of the crystal, in VASP, 2 runs (1 atoms): 85 to 168 s each on 16 vCPUs (AMD EPYC).", "r²SCAN relaxations along the path, in VASP (1 atoms): 799 s on 16 vCPUs (AMD EPYC).", "r²SCAN single point at the peak, and a trial of moments, in VASP (1 atoms): 249 s on 16 vCPUs (AMD EPYC).", "r²SCAN phonons and stiffness of the unstrained crystal, in VASP (32 atoms): 3,901 s on 32 vCPUs (AMD EPYC).", "r²SCAN phonons and stiffness of the strained crystal, in VASP, 4 runs (32 atoms): 5,362 to 11,427 s each on 32 vCPUs (AMD EPYC, Intel Xeon).", "PBEsol relaxation of the crystal, in VASP (1 atoms): 35 s on 16 vCPUs (AMD EPYC).", "PBEsol relaxations along the path, in VASP (1 atoms): 390 s on 16 vCPUs (AMD EPYC).", "RPBE relaxation of the crystal, in VASP (1 atoms): 31 s on 16 vCPUs (AMD EPYC).", "RPBE relaxations along the path, in VASP (1 atoms): 589 s on 16 vCPUs (Intel Xeon)."]}